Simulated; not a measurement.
{"formula": "Ba2Sr3Sb4", "space_group": "P2_1/c", "property": "band gap", "method": {"name": "HSE06, without phonons or spin–orbit coupling, but for the values that name the coupling", "program": "dft"}, "notes": ["HSE06's band edges were sought on its k-mesh, at points where the ground state's bands lie at or near their edges, and where its own levels pointed to a narrower gap. So a place that symmetry doesn't fix is usually taken from those bands, and is only rough.", "The change that spin–orbit coupling makes to the gap is from HSE06 made self-consistent with it.", "Coordinates of k are in the reciprocal axes of the conventional cell."], "values": {"band_gap_eV": 0.78, "gap_type": "indirect", "valence_top_at": "near k = (0, 0, 0.39)", "conduction_bottom_at": "near k = (0.05, 0.43, −0.03)", "least_direct_gap_eV": 0.89, "least_direct_gap_at": "near k = (0, 0.01, 0.42)", "band_gap_with_spin_orbit_eV": 0.74, "least_direct_gap_with_spin_orbit_eV": 0.85}, "structure": {"cell": {"a": 9.361, "b": 8.828, "c": 8.778, "beta": 113.43}, "sites": [["Ba", "4e", 0.311, 0.182, 0.4521], ["Sr", "2a", 0, 0, 0], ["Sr", "4e", 0.2797, 0.6534, 0.2858], ["Sb", "4e", 0.0021, 0.1171, 0.6171], ["Sb", "4e", 0.3999, 0.5369, 0.6772]], "relaxed_in": "r²SCAN+rVV10", "starting_structure": "a guess, made by putting other elements into another crystal's structure, and relaxing or resizing it with learned potentials"}, "ground_state": {"method": "r²SCAN+rVV10", "program": "dft", "energy_above_hull_meV_per_atom": 0, "band_gap_eV": 0.51, "band_gap_with_spin_orbit_eV": 0.48, "magnetic_order": "none"}, "notes_on_the_results": {"on_the_method": {"known_error": "In our tests on 27 semiconductors to which it gave under 1 eV, HSE06 missed the measured gap by 0.2 eV on average."}}, "run_times": {"this_property": ["HSE06 single point with band energies (18 atoms, 3×3×3 k-mesh, bands at 12 k-points): 57 s on 32 vCPUs (AMD EPYC).", "HSE06 single point with band energies (18 atoms, 6 k-points, bands at 3 k-points): 38 s on 16 vCPUs (AMD EPYC).", "HSE06+SOC single point with band energies (18 atoms, 6 k-points, bands at 3 k-points): 2.3 min on 32 vCPUs (AMD EPYC).", "Together these used 1.9 vCPU-hours."]}}